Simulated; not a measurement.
{"formula": "Rb2PbGe2S6", "space_group": "C2/c", "property": "orbital make-up of the electronic states", "method": {"name": "r²SCAN+rVV10, with Löwdin's projections of the states", "program": "our DFT code", "known_error": "In our tests on 61 crystals, our DFT code and VASP agreed within 0.05 eV on a centre and 1 point on a share nine times in ten, but another choice of orbitals often changes a share by 10 to 60% of itself, and typically moves a centre by 0.1 eV, or by 0.3 for an early metal's d and 0.7 for a metal's p."}, "notes": ["Our DFT code projects the states on free atoms' orbitals, made orthogonal by Löwdin's method, and our own script averages over energy, so counts and shares are approximate.", "A shell's centre is the mean energy of the middle 80% of its filled states, over all its element's atoms, and its marks are the means around their 10% and 90% points. Its count includes its share of the bonds, so a formally empty shell has one too.", "Energies are from the valence-band top, and states are counted down to −17 eV. A shell may have gaps between its marks, so its centre is a mean and needn't be a level. Weight in a distant band can pull a mark far out, and the centre too.", "The shares of the highest filled and the lowest empty state are means over any states that are degenerate with them. Those within 0.3 eV can differ, since a flatter band nearby can outweigh that state.", "The rest of the states lies in shells that aren't named, such as most elements' outer s, or in no orbital, as between the atoms. Most metals' empty p shells aren't projected on, so their neighbours' counts and shares take in part of that weight.", "These states are calculated without spin–orbit coupling, which would split Pb 6p and Rb 4p.", "The remaining notes are on the crystal's structure and ground state.", "The gap in r²SCAN+rVV10 is typically 20 to 30% too narrow, by our tests."], "values": {"filled_shells": {"Rb 4p": {"electrons_per_atom": 6.0, "centre_eV": -10.11, "lower_mark_eV": -10.2, "upper_mark_eV": -10.0}, "Pb 6s": {"electrons_per_atom": 2.0, "centre_eV": -6.36, "lower_mark_eV": -8.3, "upper_mark_eV": -0.7}, "Pb 6p": {"electrons_per_atom": 1.4, "centre_eV": null, "lower_mark_eV": null, "upper_mark_eV": -1.1}, "Ge 4s": {"electrons_per_atom": 1.2, "centre_eV": -9.84, "lower_mark_eV": -14.5, "upper_mark_eV": -6.3}, "Ge 4p": {"electrons_per_atom": 2.2, "centre_eV": null, "lower_mark_eV": null, "upper_mark_eV": -2.6}, "S 3p": {"electrons_per_atom": 4.7, "centre_eV": -1.94, "lower_mark_eV": -5.2, "upper_mark_eV": -0.5}}, "shares_within_0.3_eV_of_the_valence_band_top_percent": {"S 3p": 85, "Pb 6s": 11, "Pb 6p": 1, "Ge 4p": 1, "the rest": 2}, "shares_within_0.3_eV_of_the_conduction_band_bottom_percent": {"S 3p": 44, "Ge 4s": 26, "Pb 6p": 11, "Ge 4p": 8, "the rest": 10}, "shares_of_the_highest_filled_state_percent": {"S 3p": 86, "Pb 6s": 12, "the rest": 2}, "shares_of_the_lowest_empty_state_percent": {"S 3p": 47, "Ge 4s": 28, "Pb 6p": 10, "Ge 4p": 5, "Pb 6s": 1, "the rest": 10}}, "structure": {"cell": {"a": 9.426, "b": 14.603, "c": 8.953, "beta": 90.02}, "sites": [["Rb", "8f", 0.0981, 0.142, 0.4788], ["Pb", "4e", 0, 0.4878, 0.25], ["Ge", "8f", 0.1829, 0.3403, 0.9425], ["S", "8f", 0.0437, 0.3676, 0.5392], ["S", "8f", 0.2058, 0.0462, 0.1591], ["S", "8f", 0.2249, 0.2025, 0.8325]], "relaxed_in": "r²SCAN+rVV10", "starting_structure": "a guess, made by putting other elements into another crystal's structure, and relaxing or resizing it with learned potentials"}, "ground_state": {"method": "r²SCAN+rVV10", "program": "our DFT code", "energy_above_hull_meV_per_atom": 0, "magnetic_order": "none"}, "notes_on_the_results": {"notes": ["Part of Pb 6p lies far down, among the s bands, which pull its lower mark down to −12.0 eV, and can pull its centre too, which comes out at −3.22 eV, so neither is given as a value.", "Part of Ge 4p lies far down, among the s bands, which pull its lower mark down to −12.6 eV, and can pull its centre too, which comes out at −6.25 eV, so neither is given as a value.", "The highest energy at which Rb 4p holds most of the states is −9.95 eV, and the next band begins 2.10 eV above that."]}, "run_times": {"this_property": ["Our DFT code, r²SCAN+rVV10 single point with density of states (22 atoms, 48 k-points, 7×7×7 k-mesh for the density of states): 86 s on 16 vCPUs (Intel Xeon)."]}}